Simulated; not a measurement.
{"formula": "BaTa5O8", "space_group": "P4/m", "property": "plasma frequency and Fermi velocity", "method": {"name": "r²SCAN", "program": "The DFT code and BoltzTraP2 26.3.1", "known_error": "In our tests on 28 metals, its plasma frequencies missed the measured ones by 13% in the median and were mostly too high, most of all in the magnets Fe and FeSn, at 1.7 and 2.6 times the measured."}, "notes": ["BoltzTraP2 interpolated the bands from 156 irreducible k-points. The sums over the Fermi surface are at 300 K, without spin–orbit coupling. The plasma frequency is Drude's, unscreened. All electrons are taken to have one mean free path λ, which isn't calculated. Correlations that make electrons heavier are left out."], "structure": {"cell": {"a": 6.615, "c": 4.105}, "sites": [["Ba", "1a", 0, 0, 0], ["Ta", "1c", 0.5, 0.5, 0], ["Ta", "4k", 0.2149, 0.4, 0.5], ["O", "4j", 0.2026, 0.3848, 0], ["O", "4k", 0.0966, 0.6962, 0.5]], "relaxed_in": "r²SCAN", "starting_structure": "a guess, made by putting other elements into another crystal's structure, and relaxing or resizing it with learned potentials"}, "values": {"plasma_frequency_eV": 2.42, "rms_fermi_velocity_1e5_m_per_s": 4.77, "resistivity_times_mean_free_path_1e-16_ohm_m2": 41.6, "lowest_plasma_frequency_eV": 2.12, "highest_plasma_frequency_eV": 2.94, "resistivity_times_mean_free_path_along_best_axis_1e-16_ohm_m2": 33.7, "resistivity_times_mean_free_path_along_worst_axis_1e-16_ohm_m2": 47.1}, "ground_state": {"method": "r²SCAN", "program": "dft", "energy_above_hull_meV_per_atom": 5, "magnetic_order": "none"}, "notes_on_the_results": {"notes": ["The plasma frequency is 2.12 eV in the ab plane and 2.94 along c, with a root mean square of 2.42. On their own k-mesh, these sums have 0.13 states per eV and atom at the Fermi level.", "The resistivity times λ is 47.1 × 10⁻¹⁶ Ω m² in the ab plane and 33.7 along c, with a harmonic mean of 41.6."]}, "run_times": {"this_property": ["r²SCAN single point with band energies, 3 runs (14 atoms, 250 k-points): from 9 s (bands at 63 k-points) to 14 s (bands at 320 k-points) on 16 vCPUs (AMD EPYC), summing to 36 s.", "BoltzTraP2, band interpolation and Boltzmann transport, 2 runs (14 atoms, 4 bands): 3 s (156 irreducible k-points) and 4 s (63 irreducible k-points) on 4 vCPUs (AMD EPYC).", "Together these used 10 vCPU-minutes."]}}